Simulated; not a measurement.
{"property": "ideal hydrostatic tensile strength", "host": "WC", "host_structure": "WC-type", "load": "hydrostatic tension", "series": ["Ideal strengths of WC-type WC", "The ideal strength of crystals in hydrostatic tension"], "definition": "The crystal is expanded, with its atoms relaxed and its shape set so that the stress is the same in every direction. The strain is the mean linear one. The x axis is along [2 -1 -1 0]. The ideal strength is the first peak of the true stress against the engineering strain, along a path that keeps the cell's periodicity and the symmetry that the load leaves. It is an upper bound for a crystal with no defects, and real ones usually fail far below it.", "method": "r²SCAN, PBEsol and RPBE each relaxed the crystal and followed its own path, in VASP 6.6.1 (a patched build), in a cell of 2 atoms with 9,261 k-points and Methfessel–Paxton smearing of 0.2 eV. All values are from plane waves to 600 eV and the PAW datasets W_sv_GW and C_GW_new. Stresses were corrected for the basis's Pulay stress. An optimiser of ours relaxed whatever the load's symmetry leaves free, until what was left should change the stress by about 1% or 0.02 GPa, though a point, even the peak, can be some 6% high where the crystal is about to give way. The highest point was then nudged, within that symmetry, and relaxed again more tightly. A fall of under 2% or 0.12 GPa isn't counted as a peak. The peak is the highest calculated point, so its strain can be off by half a step, and its stress can be about 2% low. The runs had no spin, and at the highest stress a start from parallel moments found no lower state. r²SCAN's path was tested near its highest stress, and further back if it was unstable there. The test took the phonons by finite displacements (Phonopy), at the 16 wavevectors of a supercell of 32 atoms with 192 k-points, and long waves in every direction from the elastic constants under that stress. It misses instabilities at other wavevectors, and any that has healed by that strain. Wavevectors are in the conventional cell's reciprocal vectors. A long wave's stiffness isn't given where a phonon at Γ is imaginary. There is no spin–orbit coupling, zero-point motion or temperature.", "known_errors": "Values of this sort haven't been checked against measurements. In a sample of cases, a finer k-mesh with less smearing moved most peaks by under 1%, but several metals' by up to 7%. Where a curve pauses, the mesh can also decide whether that pause counts as the first peak, and so change the value severalfold. Single points in a second code, our DFT code, on the same structures gave most peak stresses within 2%, and all over 1 GPa within 6%. A metal's first slope is less certain than its peak. ", "peak_stress_GPa": {"r2SCAN": 66.8, "PBEsol": 67.2, "RPBE": 60.3}, "agreement": "The methods span 6.9 GPa, or 11% of their mean size.", "strain_at_the_peak_percent": {"r2SCAN": 16.0, "PBEsol": 16.0, "RPBE": 16.0}, "how_the_path_ends": {"r2SCAN, PBEsol and RPBE": "The stress passes through a smooth peak."}, "earlier_instability": "In r²SCAN the path becomes unstable at about 10.8% strain and 63.1 GPa, which is 94% of its highest stress, by a soft phonon at Γ. Beyond that the crystal would leave this path. It may fail there, or turn into a less symmetric form that carries more, which wasn't followed.", "peak_stress_over_three_times_the_bulk_modulus_r2SCAN": 0.055, "unstrained_crystal": {"space_group": "P-6m2 (187)", "conventional_cell_to_which_the_indices_refer": {"r2SCAN": {"a_ang": 2.912, "c_ang": 2.836, "gamma": 120.0}, "PBEsol": {"a_ang": 2.899, "c_ang": 2.828, "gamma": 120.0}, "RPBE": {"a_ang": 2.933, "c_ang": 2.857, "gamma": 120.0}}, "three_times_the_bulk_modulus_from_the_elastic_constants_r2SCAN_GPa": 1211, "the_same_from_a_parabola_through_the_path's_first_three_points_r2SCAN_GPa": 1206, "structure_r2SCAN": {"cell_ang": [[2.912, 0.0, 0.0], [-1.456, 2.522, 0.0], [0.0, 0.0, 2.836]], "atoms_ang": ["W 0.000 0.000 0.000", "C 0.000 1.681 1.418"]}}, "path_r2SCAN": {"columns": ["strain_percent", "stress_GPa", "energy_meV_per_atom", "volume_change_percent", "the_W–C_bond_that_stretches_most_ang"], "rows": ["0.0 | 0.0 | 0.0 | 0.0 | 2.199", "0.8 | 9.17 | 7.3 | 2.4 | 2.216", "2.0 | 21.1 | 44.1 | 6.1 | 2.242", "4.0 | 36.9 | 165.9 | 12.5 | 2.285", "6.0 | 48.4 | 350.5 | 19.1 | 2.328", "8.0 | 56.5 | 585.4 | 26.0 | 2.371", "10.0 | 61.8 | 859.9 | 33.1 | 2.414", "12.0 | 65.0 | 1164.6 | 40.4 | 2.456", "14.0 | 66.6 | 1491.7 | 48.1 | 2.499", "16.0 | 66.8 | 1834.5 | 56.0 | 2.541", "18.0 | 66.1 | 2187.4 | 64.1 | 2.584", "20.0 | 64.6 | 2545.4 | 72.6 | 2.626"]}, "tests_of_stability_r2SCAN": {"columns": ["strain_percent", "lowest_phonon", "stiffness_of_the_softest_long_wave_GPa"], "rows": ["8.0 | 2.55 THz at q = (0, 0, 0.25) | 125.6", "10.0 | 2.27 THz at q = (0, 0, 0.25) | 91.6", "12.0 | 4.42i THz at Γ | –"]}, "path_PBEsol_strain_percent_and_stress_GPa": "0.0 0.03; 0.8 9.27; 2.0 21.3; 4.0 37.2; 6.0 48.8; 8.0 56.9; 10.0 62.3; 12.0 65.5; 14.0 67.0; 16.0 67.2; 18.0 66.4; 20.0 64.8", "path_RPBE_strain_percent_and_stress_GPa": "0.0 0.0; 0.8 8.43; 2.0 19.4; 4.0 33.8; 6.0 44.3; 8.0 51.5; 10.0 56.3; 12.0 59.0; 14.0 60.3; 16.0 60.3; 18.0 59.4; 20.0 57.9", "at_the_highest_stress_r2SCAN": {"space_group": "P-6m2 (187)", "stresses_xx_yy_zz_yz_xz_xy_GPa_tension_positive": [66.8, 66.8, 66.8, 0.0, 0.0, 0.0], "bonds_in_the_cell_with_their_lengths_unstrained_and_here_ang": ["6 W–C: 2.20 to 2.54"], "structure": {"cell_ang": [[3.433, 0.0, 0.0], [-1.717, 2.973, 0.0], [0.0, 0.0, 3.181]], "atoms_ang": ["W 0.000 0.000 0.000", "C 0.000 1.982 1.591"]}}, "run_times": ["r²SCAN relaxation of the crystal, in VASP (2 atoms): 256 s on 16 vCPUs (AMD EPYC).", "r²SCAN relaxations along the path, in VASP (2 atoms): 644 s on 16 vCPUs (AMD EPYC).", "r²SCAN single point at the peak, and a trial of moments, in VASP (2 atoms): 177 s on 16 vCPUs (AMD EPYC).", "r²SCAN phonons and stiffness of the unstrained crystal, in VASP (32 atoms): 1,684 s on 32 vCPUs (Intel Xeon).", "r²SCAN phonons and stiffness of the strained crystal, in VASP, 3 runs (32 atoms): 3,518 to 4,177 s each on 32 vCPUs (AMD EPYC, Intel Xeon).", "PBEsol relaxation of the crystal, in VASP (2 atoms): 64 s on 16 vCPUs (AMD EPYC).", "PBEsol relaxations along the path, in VASP (2 atoms): 290 s on 16 vCPUs (AMD EPYC).", "RPBE relaxation of the crystal, in VASP (2 atoms): 47 s on 16 vCPUs (AMD EPYC).", "RPBE relaxations along the path, in VASP (2 atoms): 313 s on 16 vCPUs (AMD EPYC)."]}